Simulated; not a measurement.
{"formula": "ScRh6Sn4", "space_group": "P-6m2", "property": "orbital make-up of the electronic states", "method": {"name": "r²SCAN, with Löwdin's projections of the states", "program": "our DFT code", "known_error": "In our tests on 61 crystals, our DFT code and VASP agreed within 0.05 eV on a centre and 1 point on a share nine times in ten, but another choice of orbitals often changes a share by 10 to 60% of itself, and typically moves a centre by 0.1 eV, or by 0.3 for an early metal's d and 0.7 for a metal's p."}, "notes": ["Our DFT code projects the states on free atoms' orbitals, made orthogonal by Löwdin's method, and our own script averages over energy, so counts and shares are approximate.", "A shell's centre is the mean energy of the middle 80% of its filled states, over all its element's atoms, and its marks are the means around their 10% and 90% points. Its count includes its share of the bonds, so a formally empty shell has one too.", "Energies are from the Fermi level, and states are counted down to −12 eV, or −17 for Sc 3d, Sn 5s and Sn 5p. A shell may have gaps between its marks, so its centre is a mean and needn't be a level. Weight in a distant band can pull a mark far out, and the centre too.", "Densities of states are of both spins, and are converged to about 5%, except beside narrow peaks and in dips. Those at the Fermi level are averaged over about 0.1 eV, so beside a steep edge they take in its tail.", "The rest of the states lies in shells that aren't named, such as most elements' outer s, or in no orbital, as between the atoms. Most metals' empty p shells aren't projected on, so their neighbours' counts and shares take in part of that weight.", "The d shell of Sc is wide enough to take in part of the neighbours' states, so its weight in the filled states and at the Fermi level can be too high.", "These states are calculated without spin–orbit coupling, which would split Sn 5p."], "structure": {"cell": {"a": 7.606, "c": 3.902}, "sites": [["Sc", "1a", 0, 0, 0], ["Rh", "3j", 0.5331, 0.4669, 0], ["Rh", "3k", 0.1971, 0.8029, 0.5], ["Sn", "1c", "1/3", "2/3", 0], ["Sn", "3k", 0.807, 0.193, 0.5]], "relaxed_in": "r²SCAN", "starting_structure": "a guess, made by putting other elements into a known structure and scaling its cell"}, "values": {"filled_shells": {"Sc 3d": {"electrons_per_atom": 1.6, "centre_eV": -1.99, "lower_mark_eV": -5.2, "upper_mark_eV": -0.4}, "Rh 4d": {"electrons_per_atom": 8.5, "centre_eV": -2.25, "lower_mark_eV": -4.2, "upper_mark_eV": -0.8}, "Sn 5s": {"electrons_per_atom": 1.3, "centre_eV": -8.12, "lower_mark_eV": -9.7, "upper_mark_eV": -3.9}, "Sn 5p": {"electrons_per_atom": 2.6, "centre_eV": -3.6, "lower_mark_eV": -5.8, "upper_mark_eV": -1.1}}, "states_at_the_fermi_level_per_eV_per_atom": 0.38, "mean_states_per_eV_per_atom_in_ranges_from_the_fermi_level": {"−1.5 to 0 eV": 1.16, "−0.3 to 0 eV": 0.48, "0 to 0.3 eV": 0.45, "0 to 1.5 eV": 0.59}, "shares_at_the_fermi_level_percent": {"Rh 4d": 62, "Sn 5p": 15, "Sc 3d": 13, "Sn 5s": 5, "the rest": 6}, "states_at_the_fermi_level_per_eV_per_atom_of_its_element": {"Sc 3d": 0.54, "Rh 4d": 0.43, "Sn 5s": 0.053, "Sn 5p": 0.15}}, "ground_state": {"method": "r²SCAN", "program": "our DFT code", "energy_above_hull_meV_per_atom": 151, "magnetic_order": "none"}, "notes_on_the_results": {"notes": ["Within 1.5 eV of the Fermi level the density of states, per eV and atom and averaged over about 0.1 eV, is highest (2.07) at −1.25 eV. It stays above half of that from −1.98 to −0.83 eV, which reaches beyond those 1.5 eV. Within 1.5 eV of the Fermi level it is lowest (0.38) at the Fermi level."]}, "run_times": {"this_property": ["Our DFT code, r²SCAN single point with density of states (11 atoms, 324 k-points, 1,700-point k-mesh for the density of states): 31 s on 16 vCPUs (AMD EPYC)."]}}